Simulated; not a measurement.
{"property": "binding of a point defect to a dislocation", "host": "Pt", "host_structure": "fcc", "dislocation": "1/2⟨110⟩ edge dislocation", "burgers_vector": "1/2⟨110⟩, 2.77 Å long", "line": "⟨112⟩", "glide_plane": "{111}", "defect": "Ir in place of Pt", "series": ["Substitutes for Pt, and its vacancy, at the 1/2⟨110⟩ edge dislocation in Pt, by defect", "Ir in place of Pt at the dislocations of Pt, by dislocation", "Substitutional Ir at the 1/2⟨110⟩ edge dislocation in fcc elements, by host"], "definition": "The defect's energy in the perfect crystal less that at its best place found at the core, each over the same cell without it, so that a positive value means attraction. The defect is defined by the atoms added and removed, and may take any shape.", "cell": "A periodic cell of 744 atoms, 9.6 Å long along the line, has two straight dislocations of opposite sign. Each lies 25 Å from the nearest other, and the cell was strained to cancel its mean normal stresses across the line, which leaves shear stresses of up to 0.5 GPa. Like dislocations repeat every 43 Å on a glide plane, which makes a split or spread core narrower than a lone one. One dislocation takes the defect.", "method": "Plane-wave PAW DFT in our DFT code, at 0 K, with no vibrations or spin–orbit coupling. Every run has a cutoff of 330 eV (the middle of its fade, and below the program's default for many elements), with our DFT code's larger frozen core for Pt, and Gaussian smearing of 0.25 eV. PBEsol relaxed the structures, at its own lattice. The values in r²SCAN and RPBE are single points on those, scaled to each one's own volume. Each supercell's energy follows our DFT code's search for lower electronic states, magnetic ones included. The reference is a perfect supercell of 288 atoms with the same length along the line. Forces are under 0.02 eV/Å, with the atoms over 11 Å across the line from the defect held, on a 1×1×2 k-mesh that is shifted by a quarter step. Half-shifted meshes of 2×2×7 and 3×3×7 in the two cells, run from the same moments with no new search, change PBEsol's binding by +0.01 eV, which is added to each method's value. They also decide between places within 0.08 eV.", "search": "At the core the learned potential PET-MAD made 47 relaxations, from unlike sites and from random leaps. DFT relaxed 5 structures: the lowest of those and some sites picked for their strain or bonding. The perfect crystal was searched likewise, with 1 in DFT.", "known_errors": "This kind of calculation narrowly missed its check against measurements. r²SCAN gave 9 of 13 bindings within a factor of 1.5 (median error 18%), while H in Al, N in Fe, O in Ta and Ag in Al were 36 to 70% too weak. Differences between like cases had 13 of 16 signs right, but a median error of 53%, where 50% was allowed. That covers only the hosts Al, Fe, Ni, Cu, Ag, Ta and W. In a test with embedded-atom potentials, this cell bound a vacancy 16% more strongly in Al and 26% more strongly in Cu than a cell over twice as wide. In 5 DFT repeats, a line at least half as long again changed the binding by 0.015 eV (3%) on average. In 11 random cases, a search twice as wide and from another seed changed none by over 0.03 eV (3%). On nine bindings in Al, Cu, Mo and W, eight of them in smaller cells, r²SCAN in VASP differed by 0.012 eV (2%) on average, and by at most 0.035 eV (9%). On 27 in Al, Nb and Ta it differed by 0.029 eV (4%) on average, and most for Fe, whose moments differed too: by 0.12 eV (14%) in Ta, and by 0.23 eV in Nb, where our DFT code found no binding. In 58 tests of r²SCAN, PBEsol and RPBE on small cells, these settings gave forces within 0.5% of those at 600 eV with the default cores.", "doubts": ["Some of these results are doubtful; see the notes after them."], "binding_energy_eV": {"PBEsol": 0.0, "r²SCAN": 0.01, "RPBE": 0.02}, "agreement": "At least one is within 0.03 eV of zero, so the sign is unsure. They span 0.02 eV, or 200% of their mean size.", "by_place": {"about": "PBEsol's binding at each unlike place that it relaxed, on the relaxations' mesh, plus the finer meshes' change of the best place's binding. So the other rows can be 0.1 eV off.", "columns": ["x from the core's middle (Å)", "y", "the clean site's volume (% over the crystal's)", "nearest atoms", "binding (eV)"], "rows": [[-3.1, -1.0, -1.6, "11 Pt at 2.60–2.80 Å", 0.0], [3.5, -1.0, -1.5, "11 Pt at 2.60–2.79 Å", 0.0], [2.2, -1.0, -1.5, "11 Pt at 2.59–2.81 Å", 0.0], [7.8, -12.2, -0.1, "12 Pt at 2.74–2.77 Å", 0.0, "between the dislocations"], [-0.5, 1.3, 8.3, "12 Pt at 2.66–3.12 Å", -0.21]]}, "structures_in_PBEsol": {"about": "Of the main states. Atoms are given in Å from the guest, with z along the line, and at the core y normal to {111}. The crystal's nearest neighbours are 2.77 Å apart. A Löwdin charge depends on its basis, and suits only a comparison of the two places.", "clean_core": {"atoms_unlike_the_crystal's_by_common_neighbour_analysis_in_4.80_ang_of_line": {"hcp": 6, "other": 8}}, "at_the_core": {"ang_from_the_core's_middle": 3.2, "side": "the extra half-plane's (compressed)", "clean_site's_Voronoi_volume_percent_over_the_crystal's": -1.6, "nearest_atoms": "11 Pt at 2.60–2.80 Å", "ang_off_its_site": 0.04, "host_atoms_that_moved_over_0.3_bonds": 0, "Lowdin_charge_e": 0.15, "moment_added_to_the_cell_muB": 0.0, "atoms": ["Ir 0.00 0.00 0.00", "Pt 2.60 0.04 -0.07", "Pt -2.62 0.17 0.07", "Pt -0.60 2.34 1.11", "Pt 1.31 0.03 2.34", "Pt -1.31 0.10 -2.35", "Pt 1.26 -2.29 -0.76", "Pt -1.44 -2.19 -0.74", "Pt 0.93 2.30 -1.15", "Pt -1.30 0.08 2.42", "Pt 1.30 0.01 -2.42", "Pt -0.09 -2.26 1.64", "Pt -2.13 2.44 -1.36", "Pt 2.56 2.33 1.32", "Pt 2.61 -2.32 1.63", "Pt -0.10 -2.28 -3.16", "Pt -2.79 -2.15 1.67"]}, "in_the_perfect_crystal": {"nearest_atoms": "12 Pt at 2.75–2.76 Å", "ang_off_its_site": 0.0, "host_atoms_that_moved_over_0.3_bonds": 0, "Lowdin_charge_e": 0.16, "moment_added_to_the_cell_muB": 0.0, "atoms": ["Ir 0.00 0.00 0.00", "Pt 0.00 -2.25 1.59", "Pt -1.38 -2.25 -0.80", "Pt 2.75 0.00 0.00", "Pt 1.38 -2.25 -0.80", "Pt -1.38 0.00 2.38", "Pt 1.38 0.00 2.39", "Pt 1.38 2.25 0.80", "Pt -2.75 0.00 0.00", "Pt 0.00 2.25 -1.59", "Pt -1.38 2.25 0.80", "Pt 1.38 0.00 -2.38", "Pt -1.37 0.00 -2.39", "Pt -2.78 -2.27 1.60", "Pt 2.78 -2.27 1.60", "Pt -2.78 2.27 -1.60", "Pt 0.00 2.27 3.21", "Pt 2.78 2.27 -1.60", "Pt 0.00 -2.26 -3.21"]}}, "notes_on_the_results": {"doubts": ["The defect is hardly bound or is repelled, so the value is only that of the best place tried, 3 Å from the core's middle, and would tend to zero farther out."]}, "run_times": ["PBEsol relaxation of the host alone in the dipole's cell, with a search for lower electronic states, in our DFT code (744 atoms): 290 s on one H100.", "a search of a defect's sites and shapes, with the learned potential PET-MAD, 2 runs (288 to 744 atoms): 119 to 437 s each on 16 vCPUs (AMD EPYC 9755).", "PBEsol relaxation of the defect in the dipole's cell, with a search for lower electronic states, in our DFT code, 5 runs (744 atoms): 237 to 246 s each on one H100.", "PBEsol single point of the host alone in the dipole's cell, on a finer mesh, in our DFT code (744 atoms): 273 s on one H100.", "PBEsol single point of the defect in the dipole's cell, on a finer mesh, in our DFT code, 3 runs (744 atoms): 166 to 175 s each on one H100.", "r²SCAN single point of the defect in the dipole's cell, with a search for lower electronic states, in our DFT code (744 atoms): 394 s on one H100.", "r²SCAN single point of the host alone in the dipole's cell, with a search for lower electronic states, in our DFT code (744 atoms): 395 s on one H100.", "RPBE single point of the defect in the dipole's cell, with a search for lower electronic states, in our DFT code (744 atoms): 215 s on one H100.", "RPBE single point of the host alone in the dipole's cell, with a search for lower electronic states, in our DFT code (744 atoms): 213 s on one H100.", "PBEsol relaxation of the host alone in the perfect supercell, with a search for lower electronic states, in our DFT code (288 atoms): 32 s on one H100.", "PBEsol relaxation of the defect in the perfect supercell, with a search for lower electronic states, in our DFT code (288 atoms): 34 s on one H100.", "PBEsol single point of the host alone in the perfect supercell, on a finer mesh, in our DFT code (288 atoms): 36 s on one H100.", "PBEsol single point of the defect in the perfect supercell, on a finer mesh, in our DFT code (288 atoms): 34 s on one H100.", "r²SCAN single point of the defect in the perfect supercell, with a search for lower electronic states, in our DFT code (288 atoms): 58 s on one H100.", "r²SCAN single point of the host alone in the perfect supercell, with a search for lower electronic states, in our DFT code (288 atoms): 52 s on one H100.", "RPBE single point of the defect in the perfect supercell, with a search for lower electronic states, in our DFT code (288 atoms): 31 s on one H100.", "RPBE single point of the host alone in the perfect supercell, with a search for lower electronic states, in our DFT code (288 atoms): 32 s on one H100."]}